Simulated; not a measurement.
{"series": "Ordered monolayers: R = undecyl; bare Pt(111); 5.00 molecules per nm²", "what_changes": "the head", "about": "These values are gathered from the members' own records, and the series may have further members that aren't given here. A pair of members is compared in the methods that have both. The methods disagree on it if two put it in opposite orders, each by more than any stated margin, and it's otherwise too close to tell if one is within that margin. Signs are counted likewise. A percentage is null where the mean size is within the margin. Agreement between methods doesn't show that they're right.", "quantities": [{"quantity": "the energy of the equation, per molecule, in eV", "methods_and_checks": ["Plane-wave PAW DFT in VASP 6.6.1, at 0 K with no vibrations. rev-vdW-DF2 relaxed the structures, and r²SCAN+rVV10, optB88-vdW and BEEF-vdW are single points on those. These calculations missed our marks against measured monolayers, as their changes of work function are off by 69 to 87%, mostly too negative, and their energies are unchecked. A second, harder search of 55 random layers found a packing over 0.1 eV lower for 3 of them, by up to 0.3 eV (16%). It moved their changes of work function, which depend strongly on the packing, by about 0.14 eV (12%) on average, and by up to 1.6 eV."], "members": [{"member": "R–COOH → RCOO* + ½ H₂", "rev-vdW-DF2": -1.08, "r²SCAN+rVV10": -1.25, "optB88-vdW": -1.52, "BEEF-vdW": -0.49}, {"member": "R–PO(OH)₂ → RPO₃H* + ½ H₂", "note": "One of the face's Pt has moved by 0.9 Å under the layer, and the values include that change of the face.", "rev-vdW-DF2": -1.64, "r²SCAN+rVV10": -1.92, "optB88-vdW": -2.16, "BEEF-vdW": -0.8}, {"member": "R–SH → RS* + ½ H₂", "rev-vdW-DF2": -2.26, "r²SCAN+rVV10": -2.43, "optB88-vdW": -2.55, "BEEF-vdW": -1.53}], "agreement": {"margin": 0.1, "all methods": {"on_each_member's_sign": {"agree": 3, "disagree": 0}, "on_each_pair's_order": {"agree": 3, "disagree": 0}}, "r²SCAN+rVV10 against rev-vdW-DF2": {"on_each_member's_sign": {"agree": 3, "disagree": 0}, "on_each_pair's_order": {"agree": 3, "disagree": 0}, "mean_difference": -0.207, "mean_absolute_difference_as_percent_of_the_mean_size": 12.4, "mean_absolute_difference_in_changes_between_members_as_percent_of_their_mean_size": 9.3}, "optB88-vdW against rev-vdW-DF2": {"on_each_member's_sign": {"agree": 3, "disagree": 0}, "on_each_pair's_order": {"agree": 3, "disagree": 0}, "mean_difference": -0.417, "mean_absolute_difference_as_percent_of_the_mean_size": 25.1, "mean_absolute_difference_in_changes_between_members_as_percent_of_their_mean_size": 19.5}, "BEEF-vdW against rev-vdW-DF2": {"on_each_member's_sign": {"agree": 3, "disagree": 0}, "on_each_pair's_order": {"agree": 3, "disagree": 0}, "mean_difference": 0.72, "mean_absolute_difference_as_percent_of_the_mean_size": 43.4, "mean_absolute_difference_in_changes_between_members_as_percent_of_their_mean_size": 21.2}}}, {"quantity": "the change of work function, in eV", "methods_and_checks": ["Plane-wave PAW DFT in VASP 6.6.1, at 0 K with no vibrations. rev-vdW-DF2 relaxed the structures, and r²SCAN+rVV10, optB88-vdW and BEEF-vdW are single points on those. These calculations missed our marks against measured monolayers, as their changes of work function are off by 69 to 87%, mostly too negative, and their energies are unchecked. A second, harder search of 55 random layers found a packing over 0.1 eV lower for 3 of them, by up to 0.3 eV (16%). It moved their changes of work function, which depend strongly on the packing, by about 0.14 eV (12%) on average, and by up to 1.6 eV."], "members": [{"member": "R–COOH → RCOO* + ½ H₂", "rev-vdW-DF2": -2.15, "r²SCAN+rVV10": -2.15, "optB88-vdW": -2.09, "BEEF-vdW": -1.93}, {"member": "R–PO(OH)₂ → RPO₃H* + ½ H₂", "note": "One of the face's Pt has moved by 0.9 Å under the layer, and the values include that change of the face.", "rev-vdW-DF2": -2.28, "r²SCAN+rVV10": -2.22, "optB88-vdW": -2.23, "BEEF-vdW": -2.07}, {"member": "R–SH → RS* + ½ H₂", "rev-vdW-DF2": -2.39, "r²SCAN+rVV10": -2.37, "optB88-vdW": -2.35, "BEEF-vdW": -2.21}], "agreement": {"margin": 0.3, "all methods": {"on_each_member's_sign": {"agree": 3, "disagree": 0}, "on_each_pair's_order": {"agree": 0, "disagree": 0, "too_close_to_tell": 3}}, "r²SCAN+rVV10 against rev-vdW-DF2": {"on_each_member's_sign": {"agree": 3, "disagree": 0}, "on_each_pair's_order": {"agree": 0, "disagree": 0, "too_close_to_tell": 3}, "mean_difference": 0.0267, "mean_absolute_difference_as_percent_of_the_mean_size": 1.2, "mean_absolute_difference_in_changes_between_members_as_percent_of_their_mean_size": null}, "optB88-vdW against rev-vdW-DF2": {"on_each_member's_sign": {"agree": 3, "disagree": 0}, "on_each_pair's_order": {"agree": 0, "disagree": 0, "too_close_to_tell": 3}, "mean_difference": 0.05, "mean_absolute_difference_as_percent_of_the_mean_size": 2.2, "mean_absolute_difference_in_changes_between_members_as_percent_of_their_mean_size": null}, "BEEF-vdW against rev-vdW-DF2": {"on_each_member's_sign": {"agree": 3, "disagree": 0}, "on_each_pair's_order": {"agree": 0, "disagree": 0, "too_close_to_tell": 3}, "mean_difference": 0.203, "mean_absolute_difference_as_percent_of_the_mean_size": 8.9, "mean_absolute_difference_in_changes_between_members_as_percent_of_their_mean_size": null}}}]}